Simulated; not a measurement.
{"property": "cleavage with guests", "host": "Co", "host_structure": "hcp", "plane": "(0 0 0 1)", "guest": "H between sites", "coverage": "38.25 per nm², which is 2 in 1 of the plane's own cells", "series": ["The cleavage of hcp Co on (0 0 0 1), with guests between sites, 2 in 1 cell", "The cleavage of hcp Co on (0 0 0 1), with H between sites"], "definition": "The guests lie in an ordered sheet at the cut. The work of separation is the energy to part the crystal at a cut, per unit area, and so is the sum of the two new faces' energies. The rigid one moves the two sides apart with no atom relaxed, and the traction is its slope with the opening. The relaxed work's change for each guest is the guest's energy on the new face less that in the crystal, which is the segregation energy in Rice and Wang's theory of embrittlement. A negative one weakens the crystal. The number of guests is fixed, as in a fast fracture, and every cell is neutral. The relaxed work takes them from their lowest form in the crystal to their lowest on a face, and the rigid one parts the crystal as it has relaxed around them. The rigid values are those of one cut. The cut one layer further along, or one that leaves the guests on the other half, can be weaker. Other defects of the same atoms in the crystal, such as a guest on a host atom's site, with that atom pushed out, weren't searched, and may be lower. The z axis is the plane's normal, so a slab's upper face is (0 0 0 1).", "method": "PBEsol in VASP 6.6.1 (a patched build), on 8 sites that are 15.9 Å thick, in a cell of 2.46 × 2.46 Å at 60°, with about 12.5 Å of vacuum once they're apart. The learned potential PET-OMat ranked the plane's cuts, of which PBEsol's lowest was taken, and searched the clean faces for a reconstruction in this cell. It then relaxed the guest from a grid over the faces and from just under them, with the second on either face or in a molecule, and from the crystal's empty spheres near the cut, in 299 relaxations. PBEsol relaxed the lowest forms, and every value and structure here is DFT's. In the crystal the plane's lattice and the cell's lean were held, and its height relaxed on the coarser mesh, so the traction at no opening isn't quite zero. The guest was given no moment of its own in its relaxations. Proposed forms in which a layer peels off, or a whole dense plane of a clean face slides onto other sites, were left out, since in a metastable crystal they begin another phase. The slab's middle, with 2 of its atoms, was held as in the crystal. The rest was relaxed on 121 k-points, and the energy is on 324 k-points, with Methfessel–Paxton smearing of 0.16 eV and, where its faces differ, a dipole correction. A relaxation had that only if the slab has a gap and its two vacuum levels differ by over 1 eV. The closed cell has the same points in the plane, and its cut was opened by lengthening its third vector, with fewer points along that as it opens, which can move the curve's tail by up to 3% of the work. All values are from plane waves to 600 eV and the PAW datasets Co_sv_GW and H_GW. Stresses were corrected for the basis's Pulay stress. The runs had collinear spin, from a ferromagnetic start. r²SCAN, RPBE and r²SCAN+rVV10 repeated the key energies, and the traction at PBEsol's peak, as single points on its structures, strained to their own lattices, but for r²SCAN+rVV10, which is on r²SCAN's. The other functionals had the starting moments of PBEsol's magnetic states, and tried no others. Bader's charges are from critic2. Neighbours are listed out to 2.98 Å, or to 1.22 times the nearest one's distance if that is more, and gaps are those on the k-mesh. There is no spin–orbit coupling, zero-point motion or temperature.", "known_errors": "On the cases calculated so far, the main method passed its check against published measurements, most of them taken from abstracts or at second hand: against hydrogen's measured heats of adsorption on metals, less those of solution, the sign was right in 16 of 16. The size was off by 27% (0.19 eV) at the median of 16, and typically 1.3 times the measured one, and the order was right in 96% of the pairs whose measurements differ by over 30%. In a few tests, a finer k-mesh, a thicker slab or single points in a second code, our DFT code, moved a guest's change in the relaxed work by about 0.01 eV, or under 1% of its cell's work. A harder search of 9 random cases moved none by over 0.01 eV. Those forms are included, but a face, or a guest on a site, may have a lower one too. The changes in the rigid work and the traction depend far more on the guest's form, and on how it lies to the cut: with N in AlN, two equally low forms give the first as 0.0 and −1.0 eV. r²SCAN overstates ferromagnetic metals' moments, so PBEsol is the main method here.", "change_in_the_relaxed_work_eV_per_guest": {"PBEsol": -0.59, "r2SCAN": -0.61, "RPBE": -0.59, "r2SCAN+rVV10": -0.61}, "agreement_on_that_change": "The methods agree on the sign. They span 0.02 eV, or 3% of their mean size.", "change_in_the_relaxed_work_percent": {"PBEsol": -71.7, "r2SCAN": -84.4, "RPBE": -90.5, "r2SCAN+rVV10": -72.5}, "change_in_the_rigid_work_eV_per_guest": {"PBEsol": -0.22, "r2SCAN": -0.22, "RPBE": -0.21, "r2SCAN+rVV10": -0.22}, "change_in_the_peak_traction_percent": {"PBEsol": -8.2, "r2SCAN": -13.6, "RPBE": -7.6, "r2SCAN+rVV10": -13.2}, "agreement_on_the_traction's_change": "The methods agree on the sign. They span 6 percentage points, or 56% of their mean size.", "relaxed_work_of_separation_J_per_m2": {"with_guests": {"PBEsol": 1.432, "r2SCAN": 0.686, "RPBE": 0.361, "r2SCAN+rVV10": 1.397}, "clean": {"PBEsol": 5.07, "r2SCAN": 4.38, "RPBE": 3.8, "r2SCAN+rVV10": 5.08}}, "peak_traction_GPa": {"with_guests": {"PBEsol": 33.4, "r2SCAN": 30.1, "RPBE": 26.6, "r2SCAN+rVV10": 32.1}, "clean": {"PBEsol": 36.3, "r2SCAN": 34.9, "RPBE": 28.8, "r2SCAN+rVV10": 37.0}}, "cut": {"bonds_broken_in_the_cell": "3 Co–Co of 2.44 Å", "outermost_atoms": "1 Co on both faces", "gap_between_its_atomic_planes_ang": 1.98}, "perfect_crystal_PBEsol": {"space_group": "P6_3/mmc (194)", "conventional_cell_to_which_the_indices_refer": {"a_ang": 2.457, "c_ang": 3.969, "gamma": 120.0}, "atoms": [{"element": "Co", "neighbours_ang": "6 Co at 2.439, 6 Co at 2.457", "bader_charge_e": 0.0, "moment_muB": 1.64}]}, "guest_in_the_crystal_PBEsol": {"guests": [{"distance_from_the_cut's_middle_ang": 0.01, "neighbours_ang": "3 Co at 1.790, 3 Co at 1.802, 1 H at 2.222, 6 H at 2.457", "bader_charge_e": -0.24, "moment_muB": -0.01}, {"distance_from_the_cut's_middle_ang": 2.21, "neighbours_ang": "3 Co at 1.790, 3 Co at 1.802, 1 H at 2.222, 6 H at 2.457", "bader_charge_e": -0.24, "moment_muB": -0.01}], "expansion_along_the_normal_ang": 0.4, "starts_on_the_coarser_mesh": [{"start": "one of the search's", "ended": "as the one given"}, {"start": "one of the search's", "energy_eV": 0.47, "guests": [{"distance_from_the_cut's_middle_ang": 1.29, "neighbours_ang": "3 Co at 1.689, 6 H at 2.457, 3 H at 2.943", "moment_muB": -0.02}, {"distance_from_the_cut's_middle_ang": 1.29, "neighbours_ang": "3 Co at 1.690, 6 H at 2.457, 1 Co at 2.892, 3 H at 2.943", "moment_muB": -0.02}]}, {"start": "a shake of the best", "energy_eV": 0.0}], "structure": {"cell_ang": [[2.457, 0.0, 0.0], [1.229, 2.128, 0.0], [0.0, 0.0, 16.274]], "atoms_ang": ["Co -1.218 -0.749 0.913", "Co -1.218 0.670 3.116", "Co -1.218 -0.749 5.081", "Co -1.218 0.670 7.068", "Co -1.218 -0.749 9.050", "Co -1.218 0.670 11.031", "Co -1.218 -0.749 13.019", "Co -1.218 0.670 14.984", "H 1.240 2.088 16.076", "H -2.446 4.217 2.024"]}}, "guest_on_a_face_PBEsol": {"guests": [{"face": "upper", "height_over_the_host's_outermost_atom_ang": 0.92, "neighbours_ang": "3 Co at 1.689, 6 H at 2.457", "bader_charge_e": -0.22, "moment_muB": -0.02}, {"face": "lower", "height_over_the_host's_outermost_atom_ang": 0.92, "neighbours_ang": "3 Co at 1.689, 6 H at 2.457", "bader_charge_e": -0.22, "moment_muB": -0.02}], "work_function_eV": 4.92, "moment_muB_per_cell": 11.79, "starts_on_the_coarser_mesh": [{"start": "one of the search's", "ended": "as the one given"}, {"start": "a shake of the best", "energy_eV": 0.0}], "structure": {"cell_ang": [[2.457, 0.0, 0.0], [1.229, 2.128, 0.0], [0.0, 0.0, 26.4]], "atoms_ang": ["Co -1.229 -0.710 6.284", "Co -1.229 0.709 8.247", "Co -1.229 -0.710 10.217", "Co -1.229 0.709 12.203", "Co -1.229 -0.710 14.187", "Co -1.229 0.709 16.173", "Co -1.229 -0.710 18.143", "Co -1.229 0.709 20.106", "H 1.228 2.128 21.022", "H 2.457 0.000 5.368"]}}, "clean_slab_PBEsol": {"work_function_eV": 5.13, "moment_muB_per_cell": 12.83, "largest_move_from_the_crystal's_sites_ang": 0.03}, "rigid_opening_with_guests_PBEsol": {"columns": ["opening_ang", "energy_J_per_m2", "traction_GPa", "largest_moment_muB"], "rows": ["0 | 0.0 | 0.36 | 1.65", "0.25 | 0.431 | 28.4 | 1.65", "0.45 | 1.07 | 33.4 | 1.65", "0.65 | 1.725 | 31.1 | 1.65", "0.9 | 2.426 | 24.1 | 1.65", "1.4 | 3.27 | 10.0 | 1.64", "2.2 | 3.668 | 2.08 | 1.65", "apart | 3.809 | – | 1.65"]}, "rigid_opening_clean_PBEsol": {"columns": ["opening_ang", "energy_J_per_m2", "traction_GPa", "largest_moment_muB"], "rows": ["0 | 0.0 | -0.24 | 1.64", "0.25 | 0.417 | 28.5 | 1.7", "0.45 | 1.077 | 35.6 | 1.74", "0.55 | 1.441 | 36.3 | 1.75", "0.65 | 1.801 | 35.6 | 1.76", "0.9 | 2.638 | 30.6 | 1.77", "1.4 | 3.864 | 18.4 | 1.77", "2.2 | 4.782 | 6.04 | 1.76", "apart | 5.147 | – | 1.75"]}, "run_times": ["PBEsol relaxation of the crystal, in VASP (2 atoms): 621 s on 16 vCPUs (AMD EPYC).", "a search of cuts and their faces on the learned potential PET-OMat (8 atoms): 59 s on 16 vCPUs (Intel Xeon).", "PBEsol relaxation of a slab, in VASP, 3 runs (8 to 10 atoms): 149 to 302 s each on 16 vCPUs (AMD EPYC).", "PBEsol relaxation of a slab, from a shake, in VASP, 3 runs (8 to 10 atoms): 1,131 to 1,439 s each on 16 vCPUs (AMD EPYC).", "a search of faces in a wider cell on the learned potential PET-OMat (8 atoms): 42 s on 16 vCPUs (Intel Xeon).", "a search of a guest's sites on the learned potential PET-OMat (8 atoms): 33 s on 16 vCPUs (AMD EPYC).", "PBEsol single point of the closed cell, in VASP, 3 runs (8 to 10 atoms): 80 to 247 s each on 16 vCPUs (AMD EPYC, Intel Xeon).", "PBEsol single point of a slab, in VASP, 4 runs (8 to 10 atoms): 196 to 437 s each on 16 vCPUs (AMD EPYC, Intel Xeon).", "PBEsol single point of a partly opened cut, in VASP, 13 runs (8 to 10 atoms): 133 to 302 s each on 16 vCPUs (AMD EPYC, Intel Xeon).", "r²SCAN relaxation of the crystal, in VASP (2 atoms): 538 s on 16 vCPUs (AMD EPYC).", "r²SCAN single point of the closed cell, in VASP, 2 runs (8 to 10 atoms): 393 to 444 s each on 16 vCPUs (AMD EPYC).", "r²SCAN single point of a slab, in VASP, 4 runs (8 to 10 atoms): 424 to 712 s each on 16 vCPUs (AMD EPYC).", "r²SCAN single point of a partly opened cut, in VASP, 2 runs (8 to 10 atoms): 374 to 722 s each on 16 vCPUs (AMD EPYC, Intel Xeon).", "RPBE relaxation of the crystal, in VASP (2 atoms): 219 s on 16 vCPUs (AMD EPYC).", "RPBE single point of the closed cell, in VASP, 2 runs (8 to 10 atoms): 162 to 192 s each on 16 vCPUs (AMD EPYC).", "RPBE single point of a slab, in VASP, 4 runs (8 to 10 atoms): 205 to 407 s each on 16 vCPUs (AMD EPYC, Intel Xeon).", "RPBE single point of a partly opened cut, in VASP, 2 runs (8 to 10 atoms): 252 to 259 s each on 16 vCPUs (AMD EPYC).", "r²SCAN+rVV10 single point of the closed cell, in VASP, 2 runs (8 to 10 atoms): 372 to 601 s each on 16 vCPUs (AMD EPYC).", "r²SCAN+rVV10 single point of a slab, in VASP, 4 runs (8 to 10 atoms): 446 to 1,532 s each on 16 vCPUs (AMD EPYC).", "r²SCAN+rVV10 single point of a partly opened cut, in VASP, 2 runs (8 to 10 atoms): 554 to 812 s each on 16 vCPUs (AMD EPYC, Intel Xeon).", "a search of a guest's sites in the crystal on the learned potential PET-OMat (8 atoms): 72 s on 16 vCPUs (AMD EPYC).", "PBEsol relaxation of the crystal with its guest, in VASP, 2 runs (10 atoms): 315 to 371 s each on 16 vCPUs (AMD EPYC).", "PBEsol relaxation of the crystal with its guest, from a shake, in VASP (10 atoms): 2,584 s on 16 vCPUs (AMD EPYC)."]}